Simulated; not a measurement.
{"material": "Fm-3m BaO(100) on P-3m1 La₂O₂S(01-11)", "family": "junctions of semiconductors and insulators", "design": {"substrate": "La2O2S", "film": "BaO", "fit": 1}, "method": "One abrupt interface between two stoichiometric slabs in vacuum, at 0 K, with the film strained to the substrate. Indices are on the axes of each space group's standard setting. Each crystal was relaxed beforehand in r²SCAN+rVV10 in VASP. The learned potential PET-MAD ranked its faces and endings, and with D3 chose the arrangement, and but for magnetic metals and some other magnets set the film's thinning and inner displacements and each slab's far face, which DFT holds as they are. r²SCAN+rVV10 in our DFT code (PAW, 480 eV, dipole correction) relaxed up to 6 Å on each side of the interface, and the same atoms of each slab alone, for up to three pairs of endings. The values are those of the pair with the highest work of separation less the cost of its two cuts, which is the potential's less what the bare slabs gain in DFT. Band edges are those of the unstrained bulk crystals in HSE06, plus any spin–orbit shift from r²SCAN in VASP, lined up by the atoms' potentials in each slab's middle, and followed to the interface along any field there.", "check_against_measurements": {"summary": "The valence offsets were compared with published measurements on 103 pairs, whatever face was measured, and the conduction offsets on 40, many of them derived from measured gaps. They were 0.91 and 0.93 eV off (root mean square). Half of the valence offsets were within 0.38 eV, but 19 missed by over 1 eV, and the worst by 3.9 eV. Sorted afterwards, those with a face that is said to be made neutral by a partly filled plane, or with a warning of a field, did no better than predicting no change, and those with a gap of over 6 eV were about 1.2 eV off. The work and the dipole are unchecked. About a fifth of the library was added after this comparison: most of its magnets, ordered alloys and semimetals, every crystal of over 24 atoms, and those with Pr, Nd or a noble gas.", "properties": {"valence offset": {"bar": "missed, with a mean error in a change of 0.92 eV, against a bar of 0.35 and 1.76 for predicting no change", "least_change_taken_as_resolved": "0.95 eV"}, "conduction offset": {"bar": "missed, with a mean error in a change of 0.70 eV, against a bar of 0.35 and 1.42 for predicting no change", "least_change_taken_as_resolved": "0.95 eV"}}}, "known_limit": "Our DFT code often warns that a k-mesh, which is shifted off Γ, lacks the crystal's symmetry. For 107 bulk crystals with that warning, the HSE06 gaps were within 0.1 eV of VASP's. Its effect on the slabs is untested.", "warnings": ["Nothing tests how far the two crystals would react in time, or whether this interface could be grown. Other faces, endings or oxygen contents can give very different values."], "substrate": {"formula": "La2O2S", "space_group": "P-3m1", "lattice_lengths_A": [4.042, 4.042, 6.931], "face": "(01-11)", "cells_in_the_ending": 1, "outer_planes_before_relaxing": "O, LaS at 0.8 Å, La at 1.1 Å, O at 1.8 Å", "on_the_relaxed_bare_face": "each element's outermost atom lies at a depth of 0.0 Å for O, 0.5 Å for La and 0.6 Å for S", "hse06_gap_eV": 4.08, "r2scan_rvv10_gap_without_spin_orbit_coupling_eV": 3.34, "spin_orbit_coupling_included": true, "bare_ionisation_energy_eV": 5.66, "bare_electron_affinity_eV": 1.58}, "film": {"formula": "BaO", "space_group": "Fm-3m", "lattice_lengths_A": [5.516, 5.516, 5.516], "face": "(100)", "cells_in_the_ending": 1, "outer_planes_before_relaxing": "BaO, BaO at 2.8 Å", "on_the_relaxed_bare_face": "each element's outermost atom lies at a depth of 0.0 Å for Ba and 0.1 Å for O", "note": "The lattice lengths are the unstrained crystal's, and the bare levels the strained film's.", "hse06_gap_eV": 3.23, "r2scan_rvv10_gap_without_spin_orbit_coupling_eV": 2.27, "spin_orbit_coupling_included": true, "bare_ionisation_energy_eV": 4.22, "bare_electron_affinity_eV": 0.99}, "fit": "4 cells of BaO(100) on 2 of La₂O₂S(01-11), with [011] along [2-1-10], in 62.8 Å² and 116 atoms; the film is strained by +3.6% and −0.5% in the plane and −0.8% along its normal", "values": {"valence_offset_eV": -0.12, "conduction_offset_eV": -0.98, "work_of_separation_J_per_m2": 0.8, "shortest_distance_across_A": 2.5, "interface_dipole_eV": -1.56, "alignment": "between types I and II, as the two valence edges are nearly level"}, "standard_errors": {}, "definitions": {"valence_offset_eV": "The film's valence edge less the substrate's.", "conduction_offset_eV": "The film's conduction edge less the substrate's.", "work_of_separation_J_per_m2": "The energy to part the interface into two relaxed slabs, with the film still strained.", "shortest_distance_across_A": "The shortest distance between an atom of the substrate and one of the film.", "interface_dipole_eV": "How far joining raises the film's levels against the substrate's, from where a common vacuum level puts them."}, "search": ["the learned potential PET-MAD, with D3's dispersion, relaxed 32 placings, and has a work of separation of 0.87 J/m² for this one", "La₂O₂S ends, before relaxing and in one cell of its face, in O, LaS at 0.8 Å, La at 1.1 Å, O at 1.8 Å", "BaO ends, before relaxing and in one cell of its face, in BaO, BaO at 2.8 Å"], "other_endings": [], "bonding": "shortest distance across 2.50 Å (O–La, the film's atom first); contacts within 1.17 times their covalent radii and 0.7 Å of both atoms' shortest: O–La 3.2 per nm² at 2.50–2.53 Å, Ba–O 3.2 per nm² at 2.56 Å, Ba–S 3.2 per nm² at 3.16–3.20 Å", "structure": {"cell_A": [[4.042, 0.0, 0.0], [0.0, 15.531, 0.0], [0.0, 0.0, 50.4]], "symbols": "O La S La O O La S La O O La S La O O La S La O O La S La O O La S La O O La S La O O La S La O O La S La O O La S La O O La S La O O La S La O Ba O Ba O Ba O Ba O Ba O Ba O Ba O Ba O Ba O Ba O Ba O Ba O Ba O Ba O Ba O Ba O Ba O Ba O Ba O Ba O Ba O Ba O Ba O Ba O Ba O Ba O Ba O Ba O", "substrate_atoms": 60, "positions_from_the_learned_potential_A": [[4.04, 3.5, 7.23], [2.02, 2.42, 7.76], [4.04, 0.06, 7.81], [4.04, 5.59, 8.18], [2.02, 4.56, 8.93], [2.02, 1.91, 10.1], [4.04, 0.81, 10.83], [4.04, 6.31, 11.04], [2.02, 4.05, 11.23], [0.0, 2.96, 11.94], [4.04, 0.32, 13.22], [0.0, 6.99, 13.98], [2.02, 4.73, 14.14], [4.04, 2.48, 14.31], [2.02, 1.38, 15.06], [4.04, 6.51, 16.35], [2.02, 5.42, 17.1], [0.0, 3.16, 17.27], [2.02, 0.9, 17.43], [2.02, 7.57, 18.19], [2.04, 4.97, 19.46], [0.01, 3.9, 20.2], [2.02, 1.61, 20.36], [2.04, 7.09, 20.58], [0.03, 6.03, 21.3], [0.04, 3.34, 22.5], [2.02, 2.3, 23.18], [3.99, 0.07, 23.57], [0.11, 5.5, 23.81], [2.12, 4.32, 24.25], [2.02, 11.27, 7.23], [4.04, 10.19, 7.76], [2.02, 7.83, 7.81], [2.02, 13.36, 8.18], [4.04, 12.32, 8.93], [4.04, 9.67, 10.1], [2.02, 8.57, 10.83], [2.02, 14.08, 11.04], [4.04, 11.81, 11.23], [2.02, 10.73, 11.94], [2.02, 8.09, 13.22], [2.02, 14.76, 13.98], [0.0, 12.5, 14.14], [2.02, 10.24, 14.31], [0.0, 9.15, 15.06], [2.02, 14.27, 16.35], [0.0, 13.18, 17.1], [2.02, 10.92, 17.27], [4.04, 8.66, 17.43], [0.0, 15.34, 18.19], [4.03, 12.73, 19.46], [2.01, 11.67, 20.19], [4.04, 9.38, 20.35], [4.02, 14.86, 20.58], [2.0, 13.79, 21.3], [1.99, 11.11, 22.49], [4.04, 10.07, 23.14], [2.07, 7.85, 23.61], [1.92, 13.27, 23.82], [3.95, 12.08, 24.24], [3.16, 11.82, 43.17], [1.13, 13.76, 43.05], [1.14, 13.77, 40.48], [3.15, 11.83, 40.54], [3.16, 11.82, 37.73], [1.14, 13.76, 37.73], [1.14, 13.76, 34.99], [3.16, 11.82, 34.99], [3.16, 11.82, 32.26], [1.14, 13.76, 32.26], [1.32, 13.8, 29.59], [3.2, 11.86, 29.54], [3.37, 0.26, 26.67], [1.83, 13.53, 26.23], [3.16, 7.94, 43.17], [1.13, 9.87, 43.05], [1.14, 9.89, 40.48], [3.15, 7.95, 40.54], [3.16, 7.94, 37.73], [1.14, 9.88, 37.73], [1.14, 9.88, 34.99], [3.16, 7.94, 34.99], [3.16, 7.94, 32.26], [1.14, 9.88, 32.26], [1.26, 9.9, 29.52], [3.04, 7.82, 29.52], [3.88, 11.96, 26.82], [0.91, 9.63, 26.98], [3.16, 4.06, 43.17], [1.13, 5.99, 43.05], [1.14, 6.0, 40.48], [3.15, 4.06, 40.54], [3.16, 4.06, 37.73], [1.14, 6.0, 37.73], [1.14, 6.0, 34.99], [3.16, 4.06, 34.99], [3.16, 4.06, 32.26], [1.14, 6.0, 32.26], [0.93, 6.05, 29.61], [3.15, 4.08, 29.53], [3.04, 8.08, 26.67], [0.19, 5.74, 26.2], [3.16, 0.17, 43.17], [1.13, 2.11, 43.05], [1.14, 2.12, 40.48], [3.15, 0.18, 40.54], [3.16, 0.17, 37.73], [1.14, 2.12, 37.73], [1.14, 2.12, 34.99], [3.16, 0.17, 34.99], [3.16, 0.17, 32.26], [1.14, 2.12, 32.26], [1.04, 2.11, 29.5], [3.29, 0.05, 29.52], [2.21, 4.23, 26.82], [1.44, 1.81, 26.95]], "relaxed_positions_A": [[4.04, 3.5, 7.23], [2.02, 2.42, 7.76], [4.04, 0.06, 7.81], [4.04, 5.59, 8.18], [2.02, 4.56, 8.93], [2.02, 1.91, 10.1], [4.04, 0.81, 10.83], [4.04, 6.31, 11.04], [2.02, 4.05, 11.23], [0.0, 2.96, 11.94], [4.04, 0.32, 13.22], [0.0, 6.99, 13.98], [2.02, 4.73, 14.14], [4.04, 2.48, 14.31], [2.02, 1.38, 15.06], [4.04, 6.51, 16.35], [2.02, 5.42, 17.1], [0.0, 3.16, 17.27], [2.02, 0.9, 17.43], [2.02, 7.57, 18.19], [2.04, 4.95, 19.47], [0.02, 3.87, 20.22], [2.03, 1.59, 20.38], [2.04, 7.07, 20.59], [0.03, 6.01, 21.33], [0.05, 3.3, 22.53], [2.03, 2.25, 23.21], [4.0, 0.03, 23.6], [0.12, 5.46, 23.81], [2.13, 4.29, 24.28], [2.02, 11.27, 7.23], [4.04, 10.19, 7.76], [2.02, 7.83, 7.81], [2.02, 13.36, 8.18], [4.04, 12.32, 8.93], [4.04, 9.67, 10.1], [2.02, 8.57, 10.83], [2.02, 14.08, 11.04], [4.04, 11.81, 11.23], [2.02, 10.73, 11.94], [2.02, 8.09, 13.22], [2.02, 14.76, 13.98], [0.0, 12.5, 14.14], [2.02, 10.24, 14.31], [0.0, 9.15, 15.06], [2.02, 14.27, 16.35], [0.0, 13.18, 17.1], [2.02, 10.92, 17.27], [4.04, 8.66, 17.43], [0.0, 15.34, 18.19], [4.03, 12.71, 19.47], [2.01, 11.64, 20.21], [4.04, 9.36, 20.37], [4.02, 14.84, 20.59], [2.0, 13.78, 21.33], [1.98, 11.07, 22.52], [4.04, 10.02, 23.19], [2.07, 7.81, 23.63], [1.92, 13.23, 23.81], [3.95, 12.06, 24.27], [3.14, 11.8, 43.16], [1.12, 13.74, 43.03], [1.13, 13.75, 40.47], [3.13, 11.81, 40.52], [3.14, 11.8, 37.71], [1.12, 13.75, 37.71], [1.12, 13.75, 34.98], [3.14, 11.8, 34.98], [3.14, 11.8, 32.24], [1.12, 13.75, 32.24], [1.32, 13.79, 29.56], [3.19, 11.82, 29.56], [3.35, 0.21, 26.68], [1.79, 13.52, 26.32], [3.14, 7.92, 43.16], [1.12, 9.85, 43.03], [1.13, 9.87, 40.47], [3.13, 7.93, 40.52], [3.14, 7.92, 37.71], [1.12, 9.86, 37.71], [1.12, 9.86, 34.98], [3.14, 7.92, 34.98], [3.14, 7.92, 32.24], [1.12, 9.86, 32.24], [1.26, 9.88, 29.51], [3.01, 7.79, 29.53], [3.85, 11.93, 26.83], [0.88, 9.6, 26.98], [3.14, 4.04, 43.16], [1.12, 5.97, 43.03], [1.13, 5.99, 40.47], [3.13, 4.04, 40.52], [3.14, 4.04, 37.71], [1.12, 5.98, 37.71], [1.12, 5.98, 34.98], [3.14, 4.04, 34.98], [3.14, 4.04, 32.24], [1.12, 5.98, 32.24], [0.91, 6.02, 29.57], [3.12, 4.04, 29.56], [3.0, 8.02, 26.68], [0.24, 5.73, 26.29], [3.14, 0.16, 43.16], [1.12, 2.09, 43.03], [1.13, 2.1, 40.47], [3.13, 0.16, 40.52], [3.14, 0.16, 37.71], [1.12, 2.1, 37.71], [1.12, 2.1, 34.98], [3.14, 0.16, 34.98], [3.14, 0.16, 32.24], [1.12, 2.1, 32.24], [1.01, 2.1, 29.5], [3.29, 0.02, 29.54], [2.25, 4.19, 26.83], [1.41, 1.78, 26.94]], "largest_force_eV_per_A": 0.074}, "run_times": ["structure search with the learned potential PET-MAD and D3 (116 atoms): 116 s on 16 vCPUs (AMD EPYC).", "r²SCAN+rVV10 potentials and edges of a bulk crystal in our DFT code, 2 runs (2 to 5 atoms): 4 to 5 s each on 16 vCPUs (AMD EPYC).", "HSE06 band edges of a bulk crystal in our DFT code, 2 runs (2 to 5 atoms): 5 to 8 s each on 16 vCPUs (AMD EPYC).", "r²SCAN+rVV10 relaxation of a slab in our DFT code, 3 runs (56 to 116 atoms): 69 to 354 s each on 16 vCPUs (AMD EPYC, Intel Xeon).", "r²SCAN+rVV10 single point of a slab in our DFT code, 3 runs (56 to 116 atoms): 45 to 177 s each on 16 vCPUs (AMD EPYC, Intel Xeon)."]}